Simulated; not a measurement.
{"material": "R-3m Sr₃P₂O₈(0001) on F-43m GaP(110)", "family": "junctions of semiconductors and insulators", "design": {"substrate": "GaP", "film": "Sr3P2O8", "fit": 1}, "method": "One abrupt interface between two stoichiometric slabs in vacuum, at 0 K, with the film strained to the substrate. Each crystal was relaxed beforehand in r²SCAN+rVV10 in VASP. The learned potential PET-MAD ranked its faces and endings, and with D3 chose the arrangement, and but for a ferromagnet set the film's thinning and inner displacements and each slab's far face, which DFT holds as they are. r²SCAN+rVV10 in our DFT code (PAW, 480 eV, dipole correction) relaxed up to 6 Å on each side of the interface, and the same atoms of each slab alone, for up to three pairs of endings. The values are those of the pair with the highest work of separation less what its two cuts cost in the potential. Band edges are those of the unstrained bulk crystals in HSE06, plus any spin–orbit shift from r²SCAN in VASP, lined up by the atoms' potentials in each slab's middle, and followed to the interface along any field there.", "check_against_measurements": {"summary": "The valence offsets were compared with published measurements on 103 pairs, whatever face was measured, and the conduction offsets on 40, many of them derived from measured gaps. They were 0.91 and 0.93 eV off (root mean square). Half of the valence offsets were within 0.38 eV, but 19 missed by over 1 eV, and the worst by 3.9 eV. Sorted afterwards, those with a face that is said to be made neutral by a partly filled plane, or with a warning of a field, did no better than predicting no change, and those with a gap of over 6 eV were about 1.2 eV off. The work and the dipole are unchecked. About a fifth of the library was added after this comparison: most of its magnets, ordered alloys and semimetals, every crystal of over 24 atoms, and those with Pr, Nd or a noble gas.", "properties": {"valence offset": {"bar": "missed, with a mean error in a change of 0.92 eV, against a bar of 0.35 and 1.76 for predicting no change", "least_change_taken_as_resolved": "0.95 eV"}, "conduction offset": {"bar": "missed, with a mean error in a change of 0.70 eV, against a bar of 0.35 and 1.42 for predicting no change", "least_change_taken_as_resolved": "0.95 eV"}}}, "known_limit": "Our DFT code often warns that a k-mesh, which is shifted off Γ, lacks the crystal's symmetry. For 107 bulk crystals with that warning, the HSE06 gaps were within 0.1 eV of VASP's. Its effect on the slabs is untested.", "warnings": ["Nothing tests whether the two crystals would react, or whether this interface could be grown. Other faces, endings or oxygen contents can give very different values."], "substrate": {"formula": "GaP", "space_group": "F-43m", "lattice_lengths_A": [5.434, 5.434, 5.434], "face": "(110)", "cells_in_the_ending": 1, "outer_planes_before_relaxing": "GaP, GaP at 1.9 Å", "hse06_gap_eV": 2.21, "spin_orbit_coupling_included": true, "bare_ionisation_energy_eV": 5.75, "bare_electron_affinity_eV": 3.53}, "film": {"formula": "Sr3P2O8", "space_group": "R-3m", "lattice_lengths_A": [5.363, 5.363, 19.742], "face": "(0001)", "cells_in_the_ending": 1, "outer_planes_before_relaxing": "Sr, O₃ at 0.5 Å, P at 1.1 Å, SrO₂ at 2.5 Å", "hse06_gap_eV": 7.53, "spin_orbit_coupling_included": true, "bare_ionisation_energy_eV": 5.48, "bare_electron_affinity_eV": -2.05}, "fit": "4 cells of Sr₃P₂O₈(0001) on 5 of GaP(110), with [1-210] along [001], in 104.4 Å² and 256 atoms; the film is strained by +3.4% and +1.3% in the plane and −1.1% along its normal", "values": {"valence_offset_eV": -0.26, "conduction_offset_eV": 5.06, "work_of_separation_J_per_m2": 0.27, "shortest_distance_across_A": 3.23, "interface_dipole_eV": -0.53, "alignment": "straddling (type I), with the lower conduction edge in GaP and the higher valence edge in GaP"}, "standard_errors": {}, "definitions": {"valence_offset_eV": "The film's valence edge less the substrate's.", "conduction_offset_eV": "The film's conduction edge less the substrate's.", "work_of_separation_J_per_m2": "The energy to part the interface into two relaxed slabs, with the film still strained.", "shortest_distance_across_A": "The shortest distance between an atom of the substrate and one of the film.", "interface_dipole_eV": "How far joining raises the film's levels against the substrate's, from where a common vacuum level puts them."}, "search": ["the learned potential PET-MAD, with D3's dispersion, relaxed 32 placings, and has a work of separation of 0.33 J/m² for this one", "GaP ends, before relaxing and in one cell of its face, in GaP, GaP at 1.9 Å", "Sr₃P₂O₈ ends, before relaxing and in one cell of its face, in Sr, O₃ at 0.5 Å, P at 1.1 Å, SrO₂ at 2.5 Å"], "other_endings": [], "bonding": "shortest distance across 3.23 Å (Sr–P, the film's atom first); contacts within 1.17 times their covalent radii and 0.7 Å of both atoms' shortest: Sr–P 3.8 per nm² at 3.23–3.50 Å, Sr–Ga 1.0 per nm² at 3.66 Å", "structure": {"cell_A": [[0.0, 5.434, 0.0], [-19.214, 0.0, 0.0], [0.0, 0.0, 51.84]], "symbols": "Ga P Ga P Ga P Ga P Ga P Ga P Ga P Ga P Ga P Ga P Ga P Ga P Ga P Ga P Ga P Ga P Ga P Ga P Ga P Ga P Ga P Ga P Ga P Ga P Ga P Ga P Ga P Ga P Ga P Ga P Ga P Ga P Ga P Ga P Ga P Ga P Ga P Ga P Ga P Ga P Ga P Ga P Ga P Ga P Ga P Ga P Ga P Ga P Ga P Ga P Sr O O O P O Sr O P O O O Sr Sr O O O P O Sr O P O O O Sr Sr O O O P O Sr O P O O O Sr Sr O O O P O Sr O P O O O Sr Sr O O O P O Sr O P O O O Sr Sr O O O P O Sr O P O O O Sr Sr O O O P O Sr O P O O O Sr Sr O O O P O Sr O P O O O Sr Sr O O O P O Sr O P O O O Sr Sr O O O P O Sr O P O O O Sr Sr O O O P O Sr O P O O O Sr Sr O O O P O Sr O P O O O Sr", "substrate_atoms": 100, "positions_from_the_learned_potential_A": [[-13.46, 2.34, 7.39], [-15.38, 1.2, 6.79], [-15.37, 0.0, 8.84], [-13.45, 4.08, 8.92], [-13.45, 2.7, 10.85], [-15.37, 1.34, 10.81], [-15.37, 0.0, 12.75], [-13.45, 4.08, 12.75], [-13.45, 2.72, 14.67], [-15.37, 1.36, 14.67], [-15.37, 0.0, 16.59], [-13.45, 4.08, 16.59], [-13.45, 2.72, 18.51], [-15.37, 1.36, 18.51], [-15.37, 5.43, 20.42], [-13.45, 4.06, 20.45], [-13.45, 2.74, 22.41], [-15.37, 1.37, 22.37], [-15.39, 5.1, 23.94], [-13.44, 3.98, 24.45], [-9.61, 2.34, 7.39], [-11.53, 1.2, 6.79], [-11.53, 0.0, 8.84], [-9.61, 4.08, 8.92], [-9.61, 2.7, 10.85], [-11.53, 1.34, 10.81], [-11.53, 0.0, 12.75], [-9.61, 4.08, 12.75], [-9.61, 2.72, 14.67], [-11.53, 1.36, 14.67], [-11.53, 0.0, 16.59], [-9.61, 4.08, 16.59], [-9.61, 2.72, 18.51], [-11.53, 1.36, 18.51], [-11.53, 5.43, 20.42], [-9.61, 4.06, 20.45], [-9.59, 2.71, 22.39], [-11.53, 1.37, 22.36], [-11.49, 5.09, 23.9], [-9.57, 3.93, 24.43], [-5.77, 2.34, 7.39], [-7.69, 1.2, 6.79], [-7.69, 0.0, 8.84], [-5.77, 4.08, 8.92], [-5.76, 2.7, 10.85], [-7.69, 1.34, 10.81], [-7.69, 0.0, 12.75], [-5.76, 4.08, 12.75], [-5.76, 2.72, 14.67], [-7.69, 1.36, 14.67], [-7.69, 0.0, 16.59], [-5.76, 4.08, 16.59], [-5.76, 2.72, 18.51], [-7.69, 1.36, 18.51], [-7.68, 5.42, 20.39], [-5.76, 4.06, 20.44], [-5.75, 2.73, 22.39], [-7.66, 1.37, 22.31], [-7.64, 5.06, 23.81], [-5.76, 3.91, 24.46], [-1.93, 2.34, 7.39], [-3.85, 1.2, 6.79], [-3.84, 0.0, 8.84], [-1.92, 4.08, 8.92], [-1.92, 2.7, 10.85], [-3.84, 1.34, 10.81], [-3.84, 0.0, 12.75], [-1.92, 4.08, 12.75], [-1.92, 2.72, 14.67], [-3.84, 1.36, 14.67], [-3.84, 0.0, 16.59], [-1.92, 4.08, 16.59], [-1.92, 2.72, 18.51], [-3.84, 1.36, 18.51], [-3.84, 5.42, 20.4], [-1.92, 4.06, 20.44], [-1.94, 2.73, 22.4], [-3.85, 1.36, 22.34], [-3.88, 5.06, 23.87], [-1.95, 3.93, 24.45], [-17.3, 2.34, 7.39], [-0.01, 1.2, 6.79], [-0.0, 0.0, 8.84], [-17.29, 4.08, 8.92], [-17.29, 2.7, 10.85], [-0.0, 1.34, 10.81], [0.0, 0.0, 12.75], [-17.29, 4.08, 12.75], [-17.29, 2.72, 14.67], [0.0, 1.36, 14.67], [0.0, 0.0, 16.59], [-17.29, 4.08, 16.59], [-17.29, 2.72, 18.51], [0.0, 1.36, 18.51], [-0.0, 5.42, 20.4], [-17.29, 4.06, 20.45], [-17.3, 2.71, 22.4], [-0.03, 1.37, 22.33], [-0.05, 5.07, 23.85], [-17.33, 3.95, 24.44], [-2.03, 5.13, 45.05], [-18.94, 3.68, 44.7], [-18.92, 1.16, 44.71], [-1.89, 2.41, 44.66], [-0.43, 2.41, 44.16], [-2.05, 5.12, 42.78], [-18.06, 5.14, 42.78], [-0.38, 2.4, 42.62], [-2.04, 5.13, 41.25], [-17.18, 1.15, 40.74], [-17.18, 3.69, 40.75], [-0.57, 5.13, 40.76], [-0.44, 2.42, 40.22], [-18.03, 5.13, 38.71], [-1.3, 0.96, 38.17], [-1.29, 3.86, 38.17], [-17.9, 2.42, 38.15], [-16.43, 2.41, 37.65], [-18.06, 5.13, 36.31], [-0.43, 2.42, 36.21], [-16.41, 2.41, 36.12], [-18.04, 5.13, 34.78], [-18.77, 3.86, 34.25], [-18.78, 0.96, 34.26], [-16.57, 5.12, 34.27], [-16.45, 2.42, 33.71], [-0.42, 2.41, 32.2], [-17.29, 0.94, 31.73], [-17.3, 3.83, 31.68], [-0.29, 5.1, 31.68], [-18.03, 5.11, 31.19], [-0.52, 2.21, 29.85], [-2.03, 5.31, 29.64], [-18.01, 5.15, 29.67], [-0.41, 2.4, 28.33], [-1.07, 1.18, 27.63], [-1.14, 3.69, 27.89], [-18.14, 2.49, 27.89], [-18.02, 5.06, 27.39], [-16.44, 2.41, 45.05], [-14.13, 0.96, 44.7], [-14.11, 3.88, 44.71], [-16.3, 5.12, 44.66], [-14.84, 5.13, 44.16], [-16.46, 2.4, 42.78], [-13.26, 2.43, 42.78], [-14.79, 5.11, 42.62], [-16.45, 2.41, 41.25], [-12.38, 3.86, 40.74], [-12.38, 0.97, 40.75], [-14.98, 2.41, 40.76], [-14.85, 5.13, 40.22], [-13.23, 2.41, 38.71], [-15.71, 3.68, 38.17], [-15.7, 1.15, 38.17], [-13.1, 5.14, 38.15], [-11.63, 5.13, 37.65], [-13.25, 2.42, 36.31], [-14.84, 5.13, 36.21], [-11.61, 5.12, 36.12], [-13.24, 2.42, 34.78], [-13.96, 1.15, 34.25], [-13.98, 3.68, 34.26], [-11.77, 2.41, 34.27], [-11.64, 5.13, 33.71], [-14.83, 5.13, 32.2], [-12.51, 3.71, 31.67], [-12.5, 1.17, 31.71], [-14.71, 2.44, 31.71], [-13.24, 2.44, 31.19], [-14.93, 5.29, 29.81], [-16.35, 2.3, 29.65], [-13.27, 2.41, 29.66], [-14.84, 5.15, 28.28], [-15.45, 3.81, 27.83], [-15.62, 0.87, 27.62], [-13.37, 5.21, 27.82], [-13.24, 2.5, 27.35], [-11.63, 5.13, 45.05], [-9.33, 3.68, 44.7], [-9.31, 1.16, 44.71], [-11.5, 2.41, 44.66], [-10.03, 2.41, 44.16], [-11.66, 5.12, 42.78], [-8.45, 5.14, 42.78], [-9.99, 2.4, 42.62], [-11.65, 5.13, 41.25], [-7.58, 1.15, 40.74], [-7.57, 3.69, 40.75], [-10.17, 5.13, 40.76], [-10.04, 2.42, 40.22], [-8.42, 5.13, 38.71], [-10.9, 0.96, 38.17], [-10.89, 3.86, 38.17], [-8.3, 2.42, 38.15], [-6.82, 2.41, 37.65], [-8.45, 5.13, 36.31], [-10.04, 2.42, 36.21], [-6.8, 2.41, 36.12], [-8.44, 5.13, 34.78], [-9.16, 3.86, 34.25], [-9.17, 0.96, 34.26], [-6.96, 5.12, 34.27], [-6.84, 2.42, 33.71], [-10.02, 2.41, 32.2], [-7.68, 0.91, 31.72], [-7.71, 3.81, 31.65], [-9.9, 5.09, 31.71], [-8.44, 5.1, 31.19], [-10.21, 2.23, 29.84], [-11.6, 5.24, 29.66], [-8.47, 5.16, 29.67], [-10.07, 2.38, 28.31], [-10.7, 1.13, 27.64], [-10.84, 3.64, 27.84], [-8.59, 2.5, 27.9], [-8.54, 5.04, 27.37], [-6.83, 2.41, 45.05], [-4.53, 0.96, 44.7], [-4.5, 3.88, 44.71], [-6.7, 5.12, 44.66], [-5.23, 5.13, 44.16], [-6.85, 2.4, 42.78], [-3.65, 2.43, 42.78], [-5.19, 5.11, 42.62], [-6.84, 2.41, 41.25], [-2.77, 3.86, 40.74], [-2.77, 0.97, 40.75], [-5.37, 2.41, 40.76], [-5.24, 5.13, 40.22], [-3.62, 2.41, 38.71], [-6.1, 3.68, 38.17], [-6.09, 1.15, 38.17], [-3.49, 5.14, 38.15], [-2.02, 5.13, 37.65], [-3.65, 2.42, 36.31], [-5.23, 5.13, 36.21], [-2.0, 5.12, 36.12], [-3.63, 2.42, 34.78], [-4.36, 1.15, 34.25], [-4.37, 3.68, 34.26], [-2.16, 2.41, 34.27], [-2.04, 5.13, 33.71], [-5.22, 5.13, 32.2], [-2.9, 3.74, 31.67], [-2.88, 1.19, 31.73], [-5.08, 2.45, 31.64], [-3.6, 2.45, 31.17], [-5.24, 5.33, 29.79], [-6.76, 2.19, 29.61], [-3.54, 2.4, 29.64], [-5.25, 5.1, 28.25], [-5.69, 3.67, 27.92], [-6.22, 0.67, 27.61], [-3.8, 5.31, 27.7], [-3.47, 2.57, 27.31]], "relaxed_positions_A": [[-13.46, 2.34, 7.39], [-15.38, 1.2, 6.79], [-15.37, 0.0, 8.84], [-13.45, 4.08, 8.92], [-13.45, 2.7, 10.85], [-15.37, 1.34, 10.81], [-15.37, 0.0, 12.75], [-13.45, 4.08, 12.75], [-13.45, 2.72, 14.67], [-15.37, 1.36, 14.67], [-15.37, 0.0, 16.59], [-13.45, 4.08, 16.59], [-13.45, 2.72, 18.51], [-15.37, 1.36, 18.51], [-15.37, 5.44, 20.44], [-13.45, 4.06, 20.46], [-13.45, 2.76, 22.44], [-15.37, 1.37, 22.39], [-15.39, 5.12, 24.0], [-13.44, 3.97, 24.48], [-9.61, 2.34, 7.39], [-11.53, 1.2, 6.79], [-11.53, 0.0, 8.84], [-9.61, 4.08, 8.92], [-9.61, 2.7, 10.85], [-11.53, 1.34, 10.81], [-11.53, 0.0, 12.75], [-9.61, 4.08, 12.75], [-9.61, 2.72, 14.67], [-11.53, 1.36, 14.67], [-11.53, 0.0, 16.59], [-9.61, 4.08, 16.59], [-9.61, 2.72, 18.51], [-11.53, 1.36, 18.51], [-11.53, 5.43, 20.44], [-9.61, 4.06, 20.45], [-9.6, 2.72, 22.42], [-11.53, 1.38, 22.37], [-11.5, 5.1, 23.95], [-9.57, 3.93, 24.45], [-5.77, 2.34, 7.39], [-7.69, 1.2, 6.79], [-7.69, 0.0, 8.84], [-5.77, 4.08, 8.92], [-5.76, 2.7, 10.85], [-7.69, 1.34, 10.81], [-7.69, 0.0, 12.75], [-5.76, 4.08, 12.75], [-5.76, 2.72, 14.67], [-7.69, 1.36, 14.67], [-7.69, 0.0, 16.59], [-5.76, 4.08, 16.59], [-5.76, 2.72, 18.51], [-7.69, 1.36, 18.51], [-7.68, 5.42, 20.41], [-5.76, 4.06, 20.45], [-5.75, 2.74, 22.43], [-7.67, 1.38, 22.33], [-7.64, 5.06, 23.82], [-5.77, 3.89, 24.5], [-1.93, 2.34, 7.39], [-3.85, 1.2, 6.79], [-3.84, 0.0, 8.84], [-1.92, 4.08, 8.92], [-1.92, 2.7, 10.85], [-3.84, 1.34, 10.81], [-3.84, 0.0, 12.75], [-1.92, 4.08, 12.75], [-1.92, 2.72, 14.67], [-3.84, 1.36, 14.67], [-3.84, 0.0, 16.59], [-1.92, 4.08, 16.59], [-1.92, 2.72, 18.51], [-3.84, 1.36, 18.51], [-3.84, 5.43, 20.43], [-1.93, 4.06, 20.45], [-1.94, 2.74, 22.43], [-3.85, 1.36, 22.37], [-3.87, 5.07, 23.94], [-1.94, 3.92, 24.49], [-17.3, 2.34, 7.39], [-0.01, 1.2, 6.79], [-0.0, 0.0, 8.84], [-17.29, 4.08, 8.92], [-17.29, 2.7, 10.85], [-0.0, 1.34, 10.81], [0.0, 0.0, 12.75], [-17.29, 4.08, 12.75], [-17.29, 2.72, 14.67], [0.0, 1.36, 14.67], [0.0, 0.0, 16.59], [-17.29, 4.08, 16.59], [-17.29, 2.72, 18.51], [0.0, 1.36, 18.51], [-0.01, 5.42, 20.42], [-17.29, 4.06, 20.46], [-17.3, 2.72, 22.42], [-0.02, 1.38, 22.34], [-0.04, 5.07, 23.86], [-17.32, 3.93, 24.46], [-2.03, 5.12, 45.04], [-18.93, 3.67, 44.68], [-18.91, 1.15, 44.7], [-1.89, 2.39, 44.64], [-0.42, 2.4, 44.14], [-2.05, 5.11, 42.77], [-18.06, 5.13, 42.77], [-0.38, 2.38, 42.6], [-2.04, 5.12, 41.23], [-17.18, 1.13, 40.73], [-17.18, 3.67, 40.74], [-0.56, 5.12, 40.75], [-0.43, 2.4, 40.21], [-18.03, 5.12, 38.69], [-1.3, 0.95, 38.15], [-1.28, 3.85, 38.15], [-17.9, 2.41, 38.13], [-16.43, 2.4, 37.63], [-18.06, 5.12, 36.29], [-0.43, 2.4, 36.2], [-16.41, 2.39, 36.1], [-18.04, 5.12, 34.76], [-18.76, 3.85, 34.24], [-18.78, 0.95, 34.24], [-16.57, 5.11, 34.26], [-16.45, 2.4, 33.7], [-0.42, 2.4, 32.18], [-17.29, 0.92, 31.7], [-17.3, 3.81, 31.64], [-0.29, 5.09, 31.64], [-18.02, 5.1, 31.17], [-0.49, 2.2, 29.8], [-2.06, 5.29, 29.64], [-17.99, 5.15, 29.64], [-0.41, 2.39, 28.28], [-1.1, 1.18, 27.59], [-1.14, 3.69, 27.85], [-18.15, 2.46, 27.81], [-18.05, 5.07, 27.39], [-16.44, 2.4, 45.04], [-14.13, 0.95, 44.68], [-14.11, 3.87, 44.7], [-16.3, 5.11, 44.64], [-14.83, 5.12, 44.14], [-16.46, 2.39, 42.77], [-13.26, 2.41, 42.77], [-14.79, 5.1, 42.6], [-16.45, 2.4, 41.23], [-12.38, 3.85, 40.73], [-12.37, 0.95, 40.74], [-14.97, 2.4, 40.75], [-14.84, 5.12, 40.21], [-13.22, 2.4, 38.69], [-15.71, 3.67, 38.15], [-15.69, 1.13, 38.15], [-13.1, 5.13, 38.13], [-11.63, 5.11, 37.63], [-13.25, 2.4, 36.29], [-14.84, 5.12, 36.2], [-11.61, 5.11, 36.1], [-13.24, 2.4, 34.76], [-13.96, 1.13, 34.24], [-13.97, 3.67, 34.24], [-11.77, 2.39, 34.26], [-11.64, 5.12, 33.7], [-14.83, 5.12, 32.18], [-12.5, 3.7, 31.64], [-12.5, 1.16, 31.67], [-14.7, 2.43, 31.66], [-13.23, 2.43, 31.16], [-14.91, 5.3, 29.74], [-16.38, 2.25, 29.63], [-13.24, 2.41, 29.63], [-14.84, 5.11, 28.21], [-15.43, 3.75, 27.79], [-15.65, 0.81, 27.52], [-13.36, 5.2, 27.74], [-13.21, 2.43, 27.34], [-11.63, 5.12, 45.04], [-9.33, 3.67, 44.68], [-9.31, 1.15, 44.7], [-11.5, 2.39, 44.64], [-10.03, 2.4, 44.14], [-11.66, 5.11, 42.77], [-8.45, 5.13, 42.77], [-9.99, 2.38, 42.6], [-11.64, 5.12, 41.23], [-7.57, 1.13, 40.73], [-7.57, 3.67, 40.74], [-10.17, 5.12, 40.75], [-10.04, 2.4, 40.21], [-8.42, 5.12, 38.69], [-10.9, 0.95, 38.15], [-10.89, 3.85, 38.15], [-8.29, 2.41, 38.13], [-6.82, 2.4, 37.63], [-8.45, 5.12, 36.29], [-10.03, 2.4, 36.2], [-6.8, 2.39, 36.1], [-8.43, 5.12, 34.76], [-9.16, 3.85, 34.24], [-9.17, 0.95, 34.24], [-6.96, 5.11, 34.26], [-6.84, 2.4, 33.7], [-10.02, 2.4, 32.18], [-7.67, 0.89, 31.69], [-7.7, 3.79, 31.62], [-9.9, 5.08, 31.66], [-8.42, 5.08, 31.17], [-10.17, 2.22, 29.79], [-11.63, 5.23, 29.65], [-8.42, 5.15, 29.64], [-10.07, 2.38, 28.26], [-10.73, 1.14, 27.59], [-10.82, 3.65, 27.8], [-8.6, 2.47, 27.81], [-8.56, 5.06, 27.37], [-6.83, 2.4, 45.04], [-4.52, 0.95, 44.68], [-4.5, 3.87, 44.7], [-6.69, 5.11, 44.64], [-5.23, 5.12, 44.14], [-6.85, 2.39, 42.77], [-3.65, 2.41, 42.77], [-5.18, 5.1, 42.6], [-6.84, 2.4, 41.23], [-2.77, 3.85, 40.73], [-2.77, 0.95, 40.74], [-5.37, 2.4, 40.75], [-5.24, 5.12, 40.21], [-3.62, 2.4, 38.69], [-6.1, 3.67, 38.15], [-6.09, 1.13, 38.15], [-3.49, 5.13, 38.13], [-2.02, 5.11, 37.63], [-3.65, 2.4, 36.29], [-5.23, 5.12, 36.2], [-2.0, 5.11, 36.1], [-3.63, 2.4, 34.76], [-4.35, 1.13, 34.24], [-4.37, 3.67, 34.24], [-2.16, 2.39, 34.26], [-2.04, 5.12, 33.7], [-5.22, 5.12, 32.18], [-2.9, 3.72, 31.64], [-2.88, 1.18, 31.69], [-5.08, 2.44, 31.59], [-3.6, 2.44, 31.14], [-5.19, 5.32, 29.72], [-6.79, 2.18, 29.6], [-3.51, 2.39, 29.61], [-5.24, 5.09, 28.19], [-5.69, 3.65, 27.87], [-6.23, 0.66, 27.55], [-3.82, 5.3, 27.59], [-3.47, 2.51, 27.31]], "largest_force_eV_per_A": 0.039}, "run_times": ["structure search with the learned potential PET-MAD and D3 (256 atoms): 1,000 s on 16 vCPUs (AMD EPYC).", "r²SCAN+rVV10 potentials and edges of a bulk crystal in our DFT code, 2 runs (2 to 13 atoms): 3 to 6 s each on 16 vCPUs (AMD EPYC).", "HSE06 band edges of a bulk crystal in our DFT code, 2 runs (2 to 13 atoms): 8 to 11 s each on 16 vCPUs (AMD EPYC, Intel Xeon).", "r²SCAN+rVV10 relaxation of a slab in our DFT code, 3 runs (100 to 256 atoms): 57 to 1,667 s each on 16 vCPUs (AMD EPYC, Intel Xeon).", "r²SCAN+rVV10 single point of a slab in our DFT code, 3 runs (100 to 256 atoms): 54 to 380 s each on 16 vCPUs (AMD EPYC, Intel Xeon)."]}